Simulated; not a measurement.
{"subject": "Diffusion of Cl in place of Ru, with one Ru vacancy, along the Σ7 (321)[-111] symmetric tilt boundary of RuAl (CsCl type)", "series": ["Vacancies, alone or with a guest, diffusing along the Σ7 (321)[-111] symmetric tilt boundary of RuAl (CsCl type), in which the moving element changes", "Diffusion of Cl in place of Ru, with one Ru vacancy, along grain boundaries of RuAl (CsCl type), in which the boundary changes"], "method": "Plane-wave PAW r²SCAN, at a cutoff of 450 eV, with no spin–orbit coupling, zero-point energy, tunnelling or entropy. The periodic cell has 180 sites and one defect, 9.4 Å from its images. Its size is fixed, as are the atoms at its second boundary, 12.2 Å away. The perfect crystal's cell has 128 sites, and meshes that are about as dense. The perfect crystal's lowest form was also relaxed in r²SCAN in a cell of 432 sites. That changes its lowest energy by -0.16 eV in r²SCAN, and the segregation energies count from there. PBEsol and RPBE take r²SCAN's change. The perfect crystal's barriers are still the smaller cell's. A learned potential proposed the defect's forms and the hops between them, some of several atoms at once, within about 4.5 Å of the boundary. An optimiser of ours then relaxed on r²SCAN's forces the forms that might be lowest, and the forms and saddles of the lowest routes, aiming at 0.03 eV/Å, on 4 k-points and with a Gaussian smearing of 0.25 eV. Those runs had no spin. It passed by those of the host's hops that the potential, corrected by the case's DFT results, put about 0.3 eV or more under their route's top. Hops in which atoms pass from site to site in a ring round the cell, or that take an antisite about half its width from the rest of the defect, were left out. Each relaxed hop was traced from end to end, in steps that move no atom by more than about 1 Å, so a short one may have no points but its ends and its top. No frequencies were calculated. Each energy is a single point on 23 k-points, with a search for lower electronic states, extrapolated from a smearing of 0.15 eV. There the program solves a few k-points and interpolates to the rest, and the search's trials take a coarser mesh. The other methods are such single points on r²SCAN's deciding structures, on 23 k-points, scaled to their own volume of RuAl: PBEsol (390 eV, lengths × 0.9975) and RPBE (390 eV, lengths × 1.0131). Lengths, charges and moments are r²SCAN's. A route is a chain of hops that carries Cl on without end, at least partly along the named direction, and its migration barrier is its highest point over that defect's lowest form. A guest and its vacancy or extra atom travel together, within about half the cell's width, so routes on which they part are left out. Of the host's atoms only Ru was sent from site to site, so forms and routes with antisites weren't sought, though any that turned up count. They could raise or lower the barrier. Each migration barrier counts from the lowest state in its own cell, so where the boundary binds the mover it can have a higher one than the crystal and still carry more.", "known_errors": "In random cases without a gap, a second search, twice as hard and on another potential, changed the easiest direction's value by 0.03 eV on average (2% of the mean value), and by over 0.1 eV in 4 of 32, and the other direction's by 0.02 eV on average (1% of the mean value), and by over 0.1 eV in 3 of 32. In tests, mostly of metals' grain boundaries, a new search in a cell of about twice the area changed the easiest direction's value by 0.15 eV on average (8% of the mean value), and by over 0.1 eV in 7 of 12, and the other direction's by 0.13 eV on average (6% of the mean value), and by over 0.1 eV in 3 of 11. One ordered boundary or interface at 0 K isn't a real one, which is more disordered and has many routes. ", "lab_check": "Too few measurements could be compared to pass or fail our migration barriers in conducting compounds. The mean error of r²SCAN was 1.56 eV for 3 loosely measured activation energies of guests in films of TiN (205% of their size, with all of ours too high). Such measurements disagree widely, and a film may have open gaps between its grains.", "clean_boundary": {"method": "r²SCAN", "crystal": "CsCl type", "sigma": 7, "disorientation_deg": 38.21, "energy_J_m2": 1.542, "excess_volume_A": 0.24, "work_of_separation_J_m2": 3.82, "roomiest_hole_radius_A": 1.94, "roomiest_hole_radius_in_the_bulk_A": 1.67, "repeat_in_coincidence_cells": 1, "found_by": "A search of 764 trials on interatomic potentials, ranked by the learned PET-MAD, varied the grains' slide, the boundary's number of atoms and its repeat, at the crystal's composition. r²SCAN relaxed the lowest candidates, and this is the lowest of those that ended soundly, or the simplest that ties with it."}, "in_the_perfect_crystal": [{"defect": "Cl in place of Ru, with one Ru vacancy", "searched": {"PET-MAD": {"starts": 20, "forms": 4, "paths": 20}, "r²SCAN": {"forms": 3, "paths": 2, "further_tops_looked_at": 4}}, "forms": [{"form": "A", "Cl": {"neighbours_A": {"Al": [2.37, 2.54, 2.73, 2.73, 2.88, 2.89, 3.05], "Ru": [2.57, 2.59]}, "next_atom_beyond_those_A": 3.19, "Voronoi_volume_A3": 15.6, "from_the_nearest_Ru_site_A": 0.54, "Bader_charge_e": -0.94, "moment_muB": 0.02}, "emptiest_Ru_site_before_it_was_emptied": {"neighbours_A": {"Al": [2.58, 2.58, 2.58, 2.58, 2.58, 2.58, 2.58, 2.58], "Ru": [2.98, 2.98, 2.98, 2.98, 2.98, 2.98]}, "next_atom_beyond_those_A": 4.22, "Voronoi_volume_A3": 13.3}, "nearest_atom_to_that_site_now_A": 2.58, "Cl_to_that_A": 2.86, "over_the_lowest_form_eV": {"r²SCAN": 0.0}}, {"form": "B", "Cl": {"neighbours_A": {"Al": [2.41, 2.47, 2.79, 2.79, 2.83, 2.83], "Ru": [2.56, 2.57, 2.98]}, "next_atom_beyond_those_A": 3.1, "Voronoi_volume_A3": 15.0, "from_the_nearest_Ru_site_A": 0.54, "Bader_charge_e": -0.9}, "emptiest_Ru_site_before_it_was_emptied": {"neighbours_A": {"Al": [2.58, 2.58, 2.58, 2.58, 2.58, 2.58, 2.58, 2.58], "Ru": [2.98, 2.98, 2.98, 2.98, 2.98, 2.98]}, "next_atom_beyond_those_A": 4.22, "Voronoi_volume_A3": 13.3}, "nearest_atom_to_that_site_now_A": 2.5, "Cl_to_that_A": 4.76, "over_the_lowest_form_eV": {"r²SCAN": 0.45}}], "main_hops": [{"hop": 1, "between_forms": ["A", "A"], "atoms_that_move_A": [["Cl", 2.64]], "Cl_at_the_top": {"neighbours_A": {"Al": [2.37, 2.38, 2.38, 2.38]}, "next_atom_beyond_those_A": 3.34, "Voronoi_volume_A3": 18.3, "Bader_charge_e": -1.06}, "top_over_its_two_ends_eV": {"r²SCAN": [0.54, 0.54]}, "top_over_the_lowest_form_eV": {"r²SCAN": 0.54}}, {"hop": 2, "between_forms": ["B", "A"], "atoms_that_move_A": [["Ru", 2.97], ["Cl", 0.98]], "Cl_at_the_top": {"neighbours_A": {"Al": [2.38, 2.51, 2.73, 2.79, 2.84, 2.84], "Ru": [2.51, 2.62, 2.85]}, "next_atom_beyond_those_A": 3.1, "Voronoi_volume_A3": 15.1, "Bader_charge_e": -0.91}, "top_over_its_two_ends_eV": {"r²SCAN": [1.84, 2.29]}, "top_over_the_lowest_form_eV": {"r²SCAN": 2.29}}], "lowest_route_in_any_direction": {"hops_in_a_repeat": 6, "repeat_A": 2.98, "highest_hop": 2, "migration_barrier_eV": {"r²SCAN": 2.29, "PBEsol": 2.36, "RPBE": 2.15}}}], "at_the_boundary": [{"defect": "Cl in place of Ru, with one Ru vacancy", "searched": {"PET-MAD": {"starts": 268, "forms": 253, "paths": 937}, "r²SCAN": {"forms": 43, "paths": 39, "further_tops_looked_at": 20}}, "forms": [{"form": "A", "Cl": {"height_A": 0.51, "neighbours_A": {"Al": [2.28, 2.51, 2.74, 2.79], "Ru": [2.47]}, "next_atom_beyond_those_A": 3.08, "Voronoi_volume_A3": 18.8, "from_the_nearest_Ru_site_A": 1.22, "Bader_charge_e": -0.97}, "emptiest_Ru_site_before_it_was_emptied": {"height_A": 0.02, "neighbours_A": {"Al": [2.48, 2.53, 2.55, 2.55, 2.55, 2.58, 2.62], "Ru": [2.59, 2.78, 2.9, 2.95, 2.97]}, "next_atom_beyond_those_A": 3.74, "Voronoi_volume_A3": 13.1}, "nearest_atom_to_that_site_now_A": 2.2, "Cl_to_that_A": 2.2, "over_the_lowest_form_eV": {"r²SCAN": 0.0}}, {"form": "B", "Cl": {"height_A": 0.72, "neighbours_A": {"Al": [2.25, 2.56, 2.8], "Ru": [2.44, 2.79]}, "next_atom_beyond_those_A": 3.12, "Voronoi_volume_A3": 19.0, "from_the_nearest_Ru_site_A": 1.13, "Bader_charge_e": -0.91}, "emptiest_Ru_site_before_it_was_emptied": {"height_A": 0.19, "neighbours_A": {"Al": [2.53, 2.58, 2.59, 2.62, 2.71, 2.88, 2.92, 3.07], "Ru": [2.95, 2.98, 3.01]}, "next_atom_beyond_those_A": 3.2, "Voronoi_volume_A3": 15.6}, "nearest_atom_to_that_site_now_A": 2.08, "Cl_to_that_A": 2.08, "over_the_lowest_form_eV": {"r²SCAN": 0.37}}, {"form": "C", "Cl": {"height_A": 0.11, "neighbours_A": {"Ru": [2.39, 2.44], "Al": [2.49, 2.63, 2.66]}, "next_atom_beyond_those_A": 3.04, "Voronoi_volume_A3": 17.2, "from_the_nearest_Ru_site_A": 0.69, "Bader_charge_e": -0.85}, "emptiest_Ru_site_before_it_was_emptied": {"height_A": 2.22, "neighbours_A": {"Al": [2.43, 2.57, 2.57, 2.59, 2.6, 2.61, 2.62, 2.8], "Ru": [2.78, 2.84, 2.95, 3.02]}, "next_atom_beyond_those_A": 3.15, "Voronoi_volume_A3": 13.4}, "nearest_atom_to_that_site_now_A": 2.3, "Cl_to_that_A": 3.46, "over_the_lowest_form_eV": {"r²SCAN": 0.6}}, {"form": "D", "Cl": {"height_A": 0.86, "neighbours_A": {"Al": [2.3, 2.53], "Ru": [2.46, 2.46, 2.53]}, "next_atom_beyond_those_A": 2.91, "Voronoi_volume_A3": 15.5, "from_the_nearest_Ru_site_A": 0.97, "Bader_charge_e": -0.89}, "emptiest_Ru_site_before_it_was_emptied": {"height_A": 0.02, "neighbours_A": {"Al": [2.48, 2.53, 2.55, 2.55, 2.55, 2.58, 2.62], "Ru": [2.59, 2.78, 2.9, 2.95, 2.97]}, "next_atom_beyond_those_A": 3.74, "Voronoi_volume_A3": 13.1}, "nearest_atom_to_that_site_now_A": 2.31, "Cl_to_that_A": 4.52, "over_the_lowest_form_eV": {"r²SCAN": 0.74}}, {"form": "E", "Cl": {"height_A": 2.25, "neighbours_A": {"Al": [2.39, 2.6, 2.67, 2.75, 2.95], "Ru": [2.4, 2.42, 2.72]}, "next_atom_beyond_those_A": 3.05, "Voronoi_volume_A3": 14.8, "from_the_nearest_Ru_site_A": 0.58, "Bader_charge_e": -0.88}, "emptiest_Ru_site_before_it_was_emptied": {"height_A": 0.02, "neighbours_A": {"Al": [2.48, 2.53, 2.55, 2.55, 2.55, 2.58, 2.62], "Ru": [2.59, 2.78, 2.9, 2.95, 2.97]}, "next_atom_beyond_those_A": 3.74, "Voronoi_volume_A3": 13.1}, "nearest_atom_to_that_site_now_A": 2.27, "Cl_to_that_A": 4.72, "over_the_lowest_form_eV": {"r²SCAN": 1.05}}, {"form": "F", "Cl": {"height_A": 0.11, "neighbours_A": {"Ru": [2.38, 2.41], "Al": [2.55, 2.57, 2.6]}, "next_atom_beyond_those_A": 3.06, "Voronoi_volume_A3": 16.9, "from_the_nearest_Ru_site_A": 0.73, "Bader_charge_e": -0.86}, "emptiest_Ru_site_before_it_was_emptied": {"height_A": 2.71, "neighbours_A": {"Al": [2.47, 2.57, 2.58, 2.59, 2.62, 2.63, 2.67, 3.14], "Ru": [2.78, 2.9, 3.01, 3.09, 3.12]}, "next_atom_beyond_those_A": 3.4, "Voronoi_volume_A3": 14.2}, "nearest_atom_to_that_site_now_A": 2.41, "Cl_to_that_A": 4.16, "over_the_lowest_form_eV": {"r²SCAN": 1.18}}, {"form": "G", "Cl": {"height_A": 0.84, "neighbours_A": {"Al": [2.29, 2.58, 2.83, 2.92], "Ru": [2.44, 2.51, 2.66]}, "next_atom_beyond_those_A": 3.09, "Voronoi_volume_A3": 15.8, "from_the_nearest_Ru_site_A": 0.9, "Bader_charge_e": -0.9}, "emptiest_Ru_site_before_it_was_emptied": {"height_A": 1.41, "neighbours_A": {"Al": [2.46, 2.51, 2.56, 2.59, 2.61, 2.63, 2.65], "Ru": [2.62, 2.9, 2.91, 2.95, 2.98, 3.15]}, "next_atom_beyond_those_A": 3.65, "Voronoi_volume_A3": 13.4}, "nearest_atom_to_that_site_now_A": 2.32, "Cl_to_that_A": 5.6, "over_the_lowest_form_eV": {"r²SCAN": 1.45}}, {"form": "H", "Cl": {"height_A": 2.24, "neighbours_A": {"Ru": [2.4, 2.51, 2.66], "Al": [2.44, 2.62, 2.64, 2.83, 2.95, 2.99]}, "next_atom_beyond_those_A": 3.11, "Voronoi_volume_A3": 15.0, "from_the_nearest_Ru_site_A": 0.49, "Bader_charge_e": -0.88}, "emptiest_Ru_site_before_it_was_emptied": {"height_A": 1.41, "neighbours_A": {"Al": [2.46, 2.51, 2.56, 2.59, 2.61, 2.63, 2.65], "Ru": [2.62, 2.9, 2.91, 2.95, 2.98, 3.15]}, "next_atom_beyond_those_A": 3.65, "Voronoi_volume_A3": 13.4}, "nearest_atom_to_that_site_now_A": 2.47, "Cl_to_that_A": 3.48, "over_the_lowest_form_eV": {"r²SCAN": 1.63}}], "main_hops": [{"hop": 1, "between_forms": ["B", "F"], "atoms_that_move_A": [["Ru", 2.79], ["Cl", 1.51]], "Cl_at_the_top": {"height_A": 0.28, "neighbours_A": {"Ru": [2.35, 2.39], "Al": [2.43, 2.43]}, "next_atom_beyond_those_A": 2.85, "Voronoi_volume_A3": 17.4, "Bader_charge_e": -0.88}, "top_over_its_two_ends_eV": {"r²SCAN": [2.1, 1.29]}, "top_over_the_lowest_form_eV": {"r²SCAN": 2.46}}, {"hop": 2, "between_forms": ["E", "C"], "atoms_that_move_A": [["Cl", 3.67], ["Ru", 2.93]], "Cl_at_the_top": {"height_A": 1.04, "neighbours_A": {"Al": [2.29, 2.33], "Ru": [2.33, 2.34]}, "next_atom_beyond_those_A": 2.78, "Voronoi_volume_A3": 15.7, "Bader_charge_e": -0.94}, "top_over_its_two_ends_eV": {"r²SCAN": [1.55, 2.0]}, "top_over_the_lowest_form_eV": {"r²SCAN": 2.6}}, {"hop": 3, "between_forms": ["H", "E"], "atoms_that_move_A": [["Ru", 2.72]], "Ru_at_the_top": {"height_A": 0.74, "neighbours_A": {"Al": [2.31, 2.37, 2.39, 2.66], "Ru": [2.46]}, "next_atom_beyond_those_A": 3.04, "Voronoi_volume_A3": 16.3, "Bader_charge_e": -1.94}, "top_over_its_two_ends_eV": {"r²SCAN": [1.28, 1.86]}, "top_over_the_lowest_form_eV": {"r²SCAN": 2.91}}], "lowest_route_along_[-111]": {"hops_in_a_repeat": 12, "repeat_A": {"[-111]": 1.72, "[1-45]": 6.44}, "highest_hop": 3, "migration_barrier_eV": {"r²SCAN": 2.91, "PBEsol": 2.66, "RPBE": 2.72}}, "lowest_route_along_[1-45]": {"hops_in_a_repeat": 12, "repeat_A": {"[-111]": 1.72, "[1-45]": 6.44}, "highest_hop": 3, "migration_barrier_eV": {"r²SCAN": 2.91, "PBEsol": 2.66, "RPBE": 2.72}}}], "result": {"in the perfect crystal": {"migration_barrier_eV": {"r²SCAN": 2.29, "PBEsol": 2.36, "RPBE": 2.15}}, "along [-111]": {"migration_barrier_eV": {"r²SCAN": 2.91, "PBEsol": 2.66, "RPBE": 2.72}}, "along [1-45]": {"migration_barrier_eV": {"r²SCAN": 2.91, "PBEsol": 2.66, "RPBE": 2.72}}, "segregation_energy_eV_negative_if_bound": {"r²SCAN": -2.34, "PBEsol": -2.18, "RPBE": -2.12}, "easiest_top_over_the_lowest_state_in_the_perfect_crystal_eV": {"r²SCAN": 0.57, "PBEsol": 0.48, "RPBE": 0.6}, "easiest_direction_less_the_perfect_crystal_eV": {"r²SCAN": 0.62, "PBEsol": 0.3, "RPBE": 0.57}, "agreement": "The methods agree on the sign. In r²SCAN, PBEsol and RPBE the migration barrier is higher along the boundary. They span 0.32 eV, or 52% of the largest.", "with_the_segregation_energy_counted": {"about": "That difference plus the segregation energy is the change in the activation energy of the flux that this defect carries, while it's dilute and in equilibrium with the perfect crystal. A strongly bound one soon fills its sites, and then gains less. Another defect may carry more.", "easiest_direction_less_the_perfect_crystal_eV": {"r²SCAN": -1.72, "PBEsol": -1.88, "RPBE": -1.55}, "agreement": "The methods agree on the sign. In r²SCAN, PBEsol and RPBE that flux has a lower activation energy along the boundary. They span 0.33 eV, or 18% of the largest."}, "log10_rates": {"about": "The common logarithm of (kT/h) exp(−E/kT), per second, with that migration barrier as E. The prefactor is assumed, and entropies and correlation are left out, so it may be off by a few powers of ten. It's for a defect that is already there.", "at_100_C": {"easiest direction": {"r²SCAN": -26.4, "PBEsol": -23.0, "RPBE": -23.8, "spread": 3.4}, "perfect crystal": {"r²SCAN": -18.0, "PBEsol": -19.0, "RPBE": -16.1, "spread": 2.9}}, "at_400_C": {"easiest direction": {"r²SCAN": -8.6, "PBEsol": -6.8, "RPBE": -7.2, "spread": 1.8}, "perfect crystal": {"r²SCAN": -4.0, "PBEsol": -4.5, "RPBE": -2.9, "spread": 1.6}}}}, "structures": {"of": "Cl in place of Ru, with one Ru vacancy, at the boundary, relaxed in r²SCAN", "cell_A": [[8.6113, -6.4441, 0.0], [6.889, 6.4441, 0.0], [0.0, 0.0, 24.3946]], "boundary_at_z_A": 12.2, "symbols": "Al Al Al Al Al Al Al Al Al Al Al Al Ru Ru Ru Ru Ru Ru Ru Ru Ru Ru Ru Ru Al Al Al Al Al Al Al Al Al Al Al Al Al Al Al Al Al Al Al Al Al Al Al Al Al Al Al Al Al Al Al Al Al Al Al Al Al Al Al Al Al Al Al Al Al Al Al Al Al Al Al Al Al Al Al Al Al Al Al Al Al Al Al Al Al Al Al Al Al Al Al Al Al Al Al Al Al Al Ru Ru Ru Ru Ru Ru Ru Ru Ru Ru Ru Ru Ru Ru Ru Ru Ru Ru Ru Ru Ru Ru Ru Ru Ru Ru Ru Ru Ru Ru Ru Ru Ru Ru Ru Ru Ru Ru Ru Ru Ru Ru Ru Ru Ru Ru Ru Ru Ru Ru Ru Ru Ru Ru Ru Ru Ru Ru Ru Ru Ru Ru Ru Ru Ru Ru Ru Ru Ru Ru Ru Ru Ru Ru Ru Ru Cl", "lowest_form_A": [[2.59, 5.36, 1.29], [2.49, 5.55, 22.92], [6.0, 3.39, 24.08], [4.2, 0.96, 24.32], [7.76, 5.36, 1.29], [7.66, 5.55, 22.92], [11.16, 3.39, 24.08], [9.37, 0.96, 24.32], [12.93, 5.36, 1.29], [12.82, 5.55, 22.92], [16.33, 3.39, 24.08], [14.54, 0.96, 24.32], [5.15, 5.4, 1.2], [5.05, 5.54, 22.98], [3.42, 3.36, 24.21], [1.65, 1.0, 24.38], [10.31, 5.4, 1.2], [10.21, 5.54, 22.98], [8.59, 3.36, 24.21], [6.82, 1.0, 24.38], [15.48, 5.4, 1.2], [15.38, 5.54, 22.98], [13.75, 3.36, 24.21], [11.98, 1.0, 24.38], [2.76, 1.31, 2.17], [4.24, 3.59, 2.75], [6.06, 5.9, 3.62], [0.95, 1.76, 4.46], [2.59, 4.06, 5.15], [4.35, 6.36, 5.99], [4.39, 2.23, 6.8], [6.06, 4.53, 7.52], [0.93, 0.39, 8.36], [2.72, 2.69, 9.2], [4.34, 5.03, 9.86], [4.46, 0.84, 10.62], [0.87, 3.06, 11.84], [2.58, 5.54, 12.14], [4.31, 0.9, 13.6], [4.16, 5.29, 14.44], [2.58, 2.83, 15.11], [0.81, 0.55, 15.85], [5.94, 4.69, 16.72], [4.29, 2.4, 17.39], [2.53, 0.07, 18.23], [2.5, 4.23, 19.06], [0.83, 1.93, 19.79], [5.98, 6.09, 20.61], [4.17, 3.74, 21.46], [2.62, 1.49, 22.1], [7.93, 1.3, 2.18], [9.41, 3.59, 2.75], [11.23, 5.89, 3.62], [6.11, 1.76, 4.47], [7.76, 4.05, 5.15], [9.52, 6.35, 5.99], [9.57, 2.23, 6.85], [11.22, 4.51, 7.56], [6.09, 0.34, 8.36], [7.9, 2.68, 9.21], [9.49, 4.94, 9.87], [9.56, 0.88, 10.72], [6.27, 3.11, 11.49], [7.76, 5.45, 12.14], [9.44, 1.07, 13.5], [9.33, 5.12, 14.35], [7.79, 2.83, 14.96], [5.98, 0.54, 15.83], [11.1, 4.68, 16.7], [9.46, 2.4, 17.37], [7.7, 0.09, 18.23], [7.66, 4.22, 19.05], [6.0, 1.93, 19.76], [11.15, 6.09, 20.6], [9.34, 3.74, 21.46], [7.79, 1.5, 22.1], [13.1, 1.31, 2.18], [14.58, 3.59, 2.75], [16.4, 5.9, 3.63], [11.28, 1.77, 4.48], [12.92, 4.05, 5.15], [14.69, 6.35, 5.99], [14.74, 2.23, 6.83], [16.4, 4.51, 7.55], [11.26, 0.37, 8.39], [13.06, 2.68, 9.24], [14.63, 4.94, 9.89], [14.71, 0.88, 10.69], [11.24, 3.14, 11.9], [12.94, 5.47, 12.14], [14.59, 1.0, 13.51], [14.44, 5.16, 14.38], [12.99, 2.83, 15.0], [11.15, 0.58, 15.86], [16.28, 4.67, 16.72], [14.64, 2.41, 17.38], [12.87, 0.09, 18.23], [12.83, 4.23, 19.07], [11.17, 1.93, 19.78], [16.32, 6.09, 20.61], [14.5, 3.74, 21.46], [12.95, 1.5, 22.1], [5.32, 1.31, 2.07], [1.66, 3.56, 2.7], [3.47, 5.9, 3.61], [3.52, 1.78, 4.44], [5.19, 4.06, 5.15], [1.77, 6.36, 6.0], [1.8, 2.23, 6.81], [3.48, 4.51, 7.55], [3.51, 0.38, 8.36], [5.29, 2.71, 9.18], [1.76, 4.94, 9.96], [1.81, 0.89, 10.81], [1.67, 1.02, 13.39], [1.58, 5.15, 14.33], [5.19, 2.9, 14.96], [3.39, 0.53, 15.85], [3.36, 4.69, 16.68], [1.69, 2.38, 17.43], [5.12, 0.08, 18.22], [5.09, 4.22, 19.07], [3.41, 1.94, 19.78], [3.39, 6.07, 20.61], [1.6, 3.76, 21.48], [5.19, 1.5, 22.18], [10.48, 1.31, 2.07], [6.82, 3.56, 2.7], [8.64, 5.9, 3.61], [8.69, 1.78, 4.45], [10.35, 4.05, 5.17], [6.94, 6.36, 5.99], [6.98, 2.21, 6.81], [8.65, 4.5, 7.56], [8.68, 0.37, 8.37], [10.46, 2.68, 9.28], [6.91, 4.99, 9.94], [7.01, 0.86, 10.76], [8.67, 3.1, 12.05], [10.31, 5.57, 12.12], [6.88, 1.05, 13.38], [6.77, 5.1, 14.32], [10.38, 2.88, 14.92], [8.57, 0.55, 15.84], [8.53, 4.67, 16.66], [6.86, 2.39, 17.38], [10.28, 0.1, 18.23], [10.26, 4.22, 19.06], [8.58, 1.94, 19.78], [8.56, 6.07, 20.6], [6.77, 3.75, 21.47], [10.35, 1.51, 22.18], [15.65, 1.31, 2.07], [11.99, 3.56, 2.7], [13.8, 5.89, 3.61], [13.86, 1.78, 4.44], [15.52, 4.06, 5.16], [12.11, 6.35, 5.99], [12.14, 2.22, 6.83], [13.82, 4.49, 7.56], [13.85, 0.39, 8.37], [15.63, 2.7, 9.26], [12.08, 4.91, 9.95], [12.18, 0.89, 10.81], [13.8, 3.04, 12.02], [15.52, 5.43, 12.18], [12.06, 1.05, 13.4], [11.93, 5.02, 14.31], [15.57, 2.9, 14.86], [13.76, 0.58, 15.86], [13.7, 4.68, 16.68], [12.04, 2.4, 17.41], [15.45, 0.09, 18.23], [15.43, 4.23, 19.07], [13.75, 1.95, 19.78], [13.72, 6.07, 20.6], [11.93, 3.76, 21.48], [15.52, 1.5, 22.19], [4.38, 3.49, 12.71]], "top_of_the_easiest_route_A": [[2.59, 5.36, 1.29], [2.49, 5.55, 22.92], [6.0, 3.39, 24.08], [4.2, 0.96, 24.32], [7.76, 5.36, 1.29], [7.66, 5.55, 22.92], [11.16, 3.39, 24.08], [9.37, 0.96, 24.32], [12.93, 5.36, 1.29], [12.82, 5.55, 22.92], [16.33, 3.39, 24.08], [14.54, 0.96, 24.32], [5.15, 5.4, 1.2], [5.05, 5.54, 22.98], [3.42, 3.36, 24.21], [1.65, 1.0, 24.38], [10.31, 5.4, 1.2], [10.21, 5.54, 22.98], [8.59, 3.36, 24.21], [6.82, 1.0, 24.38], [15.48, 5.4, 1.2], [15.38, 5.54, 22.98], [13.75, 3.36, 24.21], [11.98, 1.0, 24.38], [2.76, 1.32, 2.18], [4.24, 3.61, 2.78], [6.05, 5.91, 3.66], [0.94, 1.77, 4.48], [2.56, 4.07, 5.12], [4.38, 6.43, 6.03], [4.39, 2.24, 6.86], [6.05, 4.54, 7.58], [0.93, 0.44, 8.41], [2.76, 2.68, 9.14], [4.3, 4.87, 9.89], [4.4, 0.94, 10.72], [0.86, 3.16, 12.51], [2.48, 5.48, 12.08], [4.33, 1.02, 13.52], [4.23, 5.07, 14.17], [2.65, 2.83, 14.98], [0.8, 0.5, 15.84], [5.96, 4.66, 16.65], [4.31, 2.38, 17.36], [2.54, 0.06, 18.21], [2.52, 4.2, 19.03], [0.85, 1.91, 19.76], [5.99, 6.07, 20.59], [4.18, 3.73, 21.45], [2.62, 1.48, 22.09], [7.93, 1.32, 2.19], [9.4, 3.6, 2.77], [11.22, 5.91, 3.64], [6.11, 1.79, 4.5], [7.74, 4.07, 5.19], [9.51, 6.38, 6.01], [9.54, 2.24, 6.89], [11.19, 4.56, 7.52], [6.06, 0.37, 8.4], [7.85, 2.77, 9.24], [9.33, 5.05, 9.93], [9.44, 1.24, 10.88], [6.02, 3.27, 12.16], [7.81, 5.61, 12.12], [9.44, 0.99, 13.54], [9.35, 5.09, 14.35], [7.8, 2.82, 14.96], [5.99, 0.51, 15.83], [11.13, 4.65, 16.68], [9.46, 2.37, 17.37], [7.7, 0.06, 18.22], [7.68, 4.2, 19.05], [6.01, 1.92, 19.76], [11.15, 6.07, 20.59], [9.35, 3.73, 21.45], [7.79, 1.48, 22.1], [13.09, 1.31, 2.18], [14.55, 3.59, 2.72], [16.4, 5.93, 3.64], [11.28, 1.78, 4.5], [12.89, 4.08, 5.15], [14.69, 6.38, 6.04], [14.71, 2.24, 6.86], [16.32, 4.52, 7.35], [11.32, 0.5, 8.38], [13.03, 2.6, 9.4], [14.26, 4.98, 9.93], [15.04, 1.12, 10.69], [11.23, 3.11, 12.21], [12.95, 5.52, 12.13], [14.62, 0.98, 13.47], [14.58, 5.08, 14.28], [12.97, 2.84, 14.98], [11.12, 0.5, 15.89], [16.31, 4.65, 16.66], [14.62, 2.36, 17.37], [12.88, 0.06, 18.2], [12.85, 4.2, 19.03], [11.18, 1.92, 19.77], [16.32, 6.07, 20.6], [14.51, 3.73, 21.45], [12.96, 1.48, 22.1], [5.32, 1.32, 2.08], [1.64, 3.57, 2.7], [3.46, 5.92, 3.62], [3.52, 1.79, 4.45], [5.18, 4.08, 5.2], [1.79, 6.38, 6.05], [1.8, 2.27, 6.82], [3.46, 4.57, 7.55], [3.5, 0.39, 8.4], [5.29, 2.72, 9.3], [1.92, 1.11, 10.87], [3.46, 3.16, 12.22], [4.44, 6.66, 11.46], [1.77, 1.01, 13.48], [1.68, 5.07, 14.29], [5.23, 2.85, 14.88], [3.42, 0.51, 15.84], [3.41, 4.65, 16.62], [1.7, 2.36, 17.38], [5.13, 0.07, 18.21], [5.11, 4.21, 19.04], [3.43, 1.92, 19.77], [3.4, 6.05, 20.59], [1.61, 3.74, 21.47], [5.19, 1.49, 22.18], [10.48, 1.33, 2.07], [6.81, 3.58, 2.73], [8.62, 5.91, 3.62], [8.68, 1.79, 4.47], [10.33, 4.07, 5.18], [6.94, 6.39, 6.04], [6.96, 2.22, 6.88], [8.63, 4.55, 7.6], [8.69, 0.36, 8.5], [10.44, 2.76, 9.31], [6.83, 5.04, 10.02], [6.93, 1.04, 10.82], [8.59, 3.22, 12.2], [10.37, 5.54, 12.14], [6.91, 1.02, 13.42], [6.8, 5.08, 14.23], [10.36, 2.85, 14.93], [8.56, 0.51, 15.84], [8.54, 4.64, 16.65], [6.87, 2.37, 17.38], [10.29, 0.06, 18.23], [10.27, 4.2, 19.04], [8.59, 1.92, 19.77], [8.56, 6.06, 20.59], [6.78, 3.74, 21.47], [10.36, 1.5, 22.18], [15.65, 1.31, 2.07], [11.97, 3.57, 2.7], [13.8, 5.92, 3.62], [13.85, 1.81, 4.46], [15.48, 4.07, 5.1], [12.1, 6.39, 6.01], [12.13, 2.29, 6.88], [13.78, 4.52, 7.59], [13.86, 0.42, 8.5], [15.63, 2.87, 9.22], [11.88, 4.88, 10.0], [13.8, 3.1, 12.07], [15.52, 5.58, 11.98], [11.99, 1.01, 13.54], [11.97, 5.07, 14.29], [15.52, 2.81, 14.95], [13.71, 0.5, 15.77], [13.73, 4.65, 16.63], [12.04, 2.36, 17.39], [15.45, 0.06, 18.2], [15.44, 4.2, 19.04], [13.76, 1.92, 19.77], [13.73, 6.05, 20.59], [11.94, 3.75, 21.47], [15.52, 1.5, 22.18], [1.17, 4.96, 9.93]]}, "run_times": ["search for forms and paths on the learned potential PET-MAD (179 atoms): 6,099 s on 16 vCPUs (Intel Xeon).", "r²SCAN relaxations of forms, paths and saddles in the DFT code, 22 runs (179 atoms): 33 to 226 s each on one H100.", "force constants on the learned potential PET-MAD, from which DFT's optimiser starts, 18 runs (179 atoms): 77 to 781 s each on 8 vCPUs (AMD EPYC, Intel Xeon).", "search for forms and paths on the learned potential PET-MAD, 20 runs (127 to 179 atoms): 4 to 2,091 s each on 8 vCPUs (AMD EPYC, Intel Xeon).", "r²SCAN single point, with a search for lower electronic states, in the DFT code, 19 runs (127 to 432 atoms): 32 to 194 s each on one H100.", "PBEsol stresses of the perfect crystal, for its lattice, in the DFT code (2 atoms): 5 s on 16 vCPUs (AMD EPYC).", "PBEsol single point, with a search for lower electronic states, in the DFT code, 7 runs (127 to 180 atoms): 20 to 30 s each on one H100.", "RPBE stresses of the perfect crystal, for its lattice, in the DFT code (2 atoms): 5 s on 16 vCPUs (AMD EPYC).", "RPBE single point, with a search for lower electronic states, in the DFT code, 5 runs (179 to 180 atoms): 23 to 29 s each on one H100.", "r²SCAN single point, with a search for lower electronic states, in the DFT code, 3 runs (127 to 180 atoms): 343 to 736 s each on 16 vCPUs (AMD EPYC, Intel Xeon).", "r²SCAN relaxations of forms, paths and saddles in the DFT code, 6 runs (127 atoms): 331 to 1,217 s each on 8 vCPUs (AMD EPYC, Intel Xeon).", "PBEsol single point, with a search for lower electronic states, in the DFT code (127 atoms): 131 s on 16 vCPUs (AMD EPYC).", "RPBE single point, with a search for lower electronic states, in the DFT code, 2 runs (127 atoms): 155 to 163 s each on 16 vCPUs (AMD EPYC, Intel Xeon).", "r²SCAN single point, with a search for lower electronic states, in the DFT code (128 atoms): 28 s on one H200.", "RPBE single point, with a search for lower electronic states, in the DFT code (128 atoms): 21 s on one H200.", "r²SCAN relaxation (127 atoms): 116 s on 8 vCPUs (Intel Xeon).", "r²SCAN relaxation (431 atoms): 17 s on one H100."]}